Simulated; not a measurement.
{"property": "binding of a point defect to a dislocation", "host": "Ta", "host_structure": "bcc", "dislocation": "⟨100⟩ edge dislocation", "burgers_vector": "⟨100⟩, 3.28 Å long", "line": "⟨011⟩", "glide_plane": "{011}", "defect": "Ag in place of Ta", "series": ["Substitutes for Ta, and its vacancy, at the ⟨100⟩ edge dislocation in Ta, by defect", "Ag in place of Ta at the dislocations of Ta, by dislocation", "Substitutional Ag at the ⟨100⟩ edge dislocation in bcc elements, by host"], "definition": "The defect's energy in the perfect crystal less that at its best place found at the core, each over the same cell without it, so that a positive value means attraction. The defect is defined by the atoms added and removed, and may take any shape.", "cell": "A periodic cell of 408 atoms, 9.3 Å long along the line, has two straight dislocations of opposite sign. Each lies 19 Å from the nearest other, and the cell was strained to cancel its mean normal stresses across the line, which leaves shear stresses of up to 0.1 GPa. One dislocation takes the defect.", "method": "Plane-wave PAW DFT in our DFT code, at 0 K, with no vibrations or spin–orbit coupling. Every run has a cutoff of 330 eV (the middle of its fade, and below the program's default for many elements), with our DFT code's larger frozen core for Ta, and Gaussian smearing of 0.25 eV. PBEsol relaxed the structures, at its own lattice. The values in r²SCAN and RPBE are single points on those, scaled to each one's own volume. Each supercell's energy follows our DFT code's search for lower electronic states, magnetic ones included. The reference is a perfect supercell of 252 atoms with the same length along the line. Forces are under 0.02 eV/Å, with the atoms over 11 Å across the line from the defect held, on a 1×1×2 k-mesh that is shifted by a quarter step. Half-shifted meshes of 2×2×7 and 3×3×7 in the two cells, run from the same moments with no new search, change PBEsol's binding by +0.02 eV, which is added to each method's value. They also decide between places within 0.08 eV.", "search": "At the core the learned potential PET-MAD made 47 relaxations, from unlike sites and from random leaps. DFT relaxed 4 structures: the lowest of those and some sites picked for their strain or bonding. The perfect crystal was searched likewise, with 1 in DFT.", "known_errors": "This kind of calculation narrowly missed its check against measurements. r²SCAN gave 9 of 13 bindings within a factor of 1.5 (median error 18%), while H in Al, N in Fe, O in Ta and Ag in Al were 36 to 70% too weak. Differences between like cases had 13 of 16 signs right, but a median error of 53%, where 50% was allowed. That covers only the hosts Al, Fe, Ni, Cu, Ag, Ta and W. In a test with embedded-atom potentials, this cell bound a vacancy 25% more strongly in W and 1% more strongly in Fe than a cell over twice as wide. In 5 DFT repeats, a line at least half as long again changed the binding by 0.015 eV (3%) on average. In 11 random cases, a search twice as wide and from another seed changed none by over 0.03 eV (3%). On nine bindings in Al, Cu, Mo and W, eight of them in smaller cells, r²SCAN in VASP differed by 0.012 eV (2%) on average, and by at most 0.035 eV (9%). On 27 in Al, Nb and Ta it differed by 0.029 eV (4%) on average, and most for Fe, whose moments differed too: by 0.12 eV (14%) in Ta, and by 0.23 eV in Nb, where our DFT code found no binding. In 58 tests of r²SCAN, PBEsol and RPBE on small cells, these settings gave forces within 0.5% of those at 600 eV with the default cores.", "binding_energy_eV": {"PBEsol": 0.62, "r²SCAN": 0.67, "RPBE": 0.58}, "agreement": "All find attraction. They span 0.09 eV, or 14% of their mean size.", "by_place": {"about": "PBEsol's binding at each unlike place that it relaxed, on the relaxations' mesh, plus the finer meshes' change of the best place's binding. So the other rows can be 0.1 eV off.", "columns": ["x from the core's middle (Å)", "y", "the clean site's volume (% over the crystal's)", "nearest atoms", "binding (eV)"], "rows": [[-1.1, -1.1, -3.0, "11 Ta at 2.70–3.21 Å", 0.62], [0.4, -1.2, -9.6, "11 Ta at 2.69–3.16 Å", 0.57], [-13.6, -0.2, 0.0, "14 Ta at 2.87–3.30 Å", -0.02, "between the dislocations"], [0.6, 1.6, 23.6, "9 Ta at 2.67–3.32 Å", -0.06]]}, "structures_in_PBEsol": {"about": "Of the main states. Atoms are given in Å from the guest, with z along the line, and at the core y normal to {011}. The crystal's nearest neighbours are 2.84 Å apart. A Löwdin charge depends on its basis, and suits only a comparison of the two places.", "clean_core": {"atoms_unlike_the_crystal's_by_common_neighbour_analysis_in_4.64_ang_of_line": {"other": 10}}, "at_the_core": {"ang_from_the_core's_middle": 1.6, "side": "the extra half-plane's (compressed)", "clean_site's_Voronoi_volume_percent_over_the_crystal's": -3.0, "nearest_atoms": "11 Ta at 2.70–3.21 Å", "ang_off_its_site": 0.22, "host_atoms_that_moved_over_0.3_bonds": 0, "Lowdin_charge_e": 0.67, "moment_added_to_the_cell_muB": 0.0, "atoms": ["Ag 0.00 0.00 0.00", "Ta -1.65 -2.14 0.00", "Ta 1.44 0.02 2.30", "Ta 1.44 0.02 -2.30", "Ta -1.35 0.49 -2.34", "Ta -1.35 0.49 2.34", "Ta -0.56 2.69 0.01", "Ta 1.54 -2.29 0.00", "Ta 2.83 0.29 0.00", "Ta -2.85 0.53 0.00", "Ta -0.08 -2.21 2.33", "Ta -0.08 -2.21 -2.33", "Ta 1.91 2.63 2.51", "Ta 1.91 2.63 -2.52"]}, "in_the_perfect_crystal": {"nearest_atoms": "14 Ta at 2.88–3.29 Å", "ang_off_its_site": 0.0, "host_atoms_that_moved_over_0.3_bonds": 0, "Lowdin_charge_e": 0.66, "moment_added_to_the_cell_muB": 0.0, "atoms": ["Ag 0.00 0.00 0.00", "Ta -1.66 0.00 -2.36", "Ta 1.66 0.00 -2.35", "Ta -1.66 0.00 2.36", "Ta 1.66 0.00 2.36", "Ta -1.67 -2.35 0.00", "Ta 1.67 2.35 0.00", "Ta -1.67 2.36 0.00", "Ta 1.67 -2.36 0.00", "Ta 0.00 -2.32 -2.32", "Ta 0.00 2.32 2.32", "Ta -3.29 0.00 0.00", "Ta 3.29 0.00 0.00", "Ta 0.00 2.33 -2.33", "Ta 0.00 -2.33 2.33"]}}, "run_times": ["PBEsol relaxation of the host alone in the dipole's cell, with a search for lower electronic states, in our DFT code (408 atoms): 94 s on one H100.", "a search of a defect's sites and shapes, with the learned potential PET-MAD, 2 runs (252 to 408 atoms): 74 to 168 s each on 16 vCPUs (AMD EPYC).", "PBEsol relaxation of the defect in the dipole's cell, with a search for lower electronic states, in our DFT code, 4 runs (408 atoms): 87 to 92 s each on one H100.", "PBEsol single point of the host alone in the dipole's cell, on a finer mesh, in our DFT code (408 atoms): 31 s on one H100.", "PBEsol single point of the defect in the dipole's cell, on a finer mesh, in our DFT code, 2 runs (408 atoms): 33 s each on one H100.", "r²SCAN single point of the defect in the dipole's cell, with a search for lower electronic states, in our DFT code (408 atoms): 136 s on one H100.", "r²SCAN single point of the host alone in the dipole's cell, with a search for lower electronic states, in our DFT code (408 atoms): 131 s on one H100.", "RPBE single point of the defect in the dipole's cell, with a search for lower electronic states, in our DFT code (408 atoms): 73 s on one H100.", "RPBE single point of the host alone in the dipole's cell, with a search for lower electronic states, in our DFT code (408 atoms): 87 s on one H100.", "PBEsol relaxation of the host alone in the perfect supercell, with a search for lower electronic states, in our DFT code (252 atoms): 33 s on one H100.", "PBEsol relaxation of the defect in the perfect supercell, with a search for lower electronic states, in our DFT code (252 atoms): 37 s on one H100.", "PBEsol single point of the host alone in the perfect supercell, on a finer mesh, in our DFT code (252 atoms): 27 s on one H100.", "PBEsol single point of the defect in the perfect supercell, on a finer mesh, in our DFT code (252 atoms): 24 s on one H100.", "r²SCAN single point of the defect in the perfect supercell, with a search for lower electronic states, in our DFT code (252 atoms): 56 s on one H100.", "r²SCAN single point of the host alone in the perfect supercell, with a search for lower electronic states, in our DFT code (252 atoms): 57 s on one H100.", "RPBE single point of the defect in the perfect supercell, with a search for lower electronic states, in our DFT code (252 atoms): 32 s on one H100.", "RPBE single point of the host alone in the perfect supercell, with a search for lower electronic states, in our DFT code (252 atoms): 38 s on one H100."]}